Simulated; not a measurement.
{"material": "I4/mmm MoSi₂(101) on C2/m HgCdO₂(11-1)", "family": "metals on semiconductors and insulators", "design": {"substrate": "HgCdO2", "film": "MoSi2", "fit": 1}, "method": "One abrupt interface between two stoichiometric slabs in vacuum, at 0 K, with the film strained to the substrate. Indices are on the axes of each space group's standard setting. Each crystal was relaxed beforehand in r²SCAN+rVV10 in VASP. The learned potential PET-MAD ranked its faces and endings, and with D3 chose the arrangement, and but for magnetic metals and some other magnets set the film's thinning and inner displacements and each slab's far face, which DFT holds as they are. r²SCAN+rVV10 in our DFT code (PAW, 480 eV, dipole correction) relaxed up to 6 Å on each side of the interface, and the same atoms of each slab alone, for up to three pairs of endings. The values are those of the pair with the highest work of separation less the cost of its two cuts, which is the potential's less what the bare slabs gain in DFT. Band edges are those of the unstrained bulk crystals in HSE06, plus any spin–orbit shift from r²SCAN in VASP, lined up by the atoms' potentials in each slab's middle, and followed to the interface along any field there.", "check_against_measurements": {"summary": "The barriers were compared with published measurements on 249 pairs, whatever face was measured and with a pair's two barriers related by its measured gap, and were 0.45 eV off for electrons and 0.53 for holes (root mean square), with the largest misses on wide gaps. Their differences between two substrates under one metal beat predicting none, though for electrons only narrowly without the gaps of over 5 eV, but those between two metals on one substrate didn't: they were 0.44 eV off against 0.38, though 70% of those measured at 0.2 eV or more had the right sign. The works were compared with those of 62 pairs, mostly from liquid drops on ceramics or glass and then raised by 28% (the median by which the solid metals' calculated surface energies exceed their liquids' measured surface tensions), and were 0.76 J/m² too high on average, most of all on nitrides, SiC and diamond, and their differences were worse than predicting none (1.04 against 0.54 J/m²). The dipole is unchecked. Where two metals' barriers were calculated to differ by 0.65 eV or more, the measured difference was typically a third of that, so a ranking of metals is the calculation's, and may not hold in real contacts. The 25 electron barriers that were calculated at 0.6 eV or less, with 1.5 eV or more for holes, were 0.5 eV too low on average. About a fifth of the library was added after this comparison: most of its magnets, ordered alloys and semimetals, every crystal of over 24 atoms, and those with Pr, Nd or a noble gas. Eleven electron barriers with those metals, seven of them Cr's, were then 0.77 eV off, or 0.43 without Cr on BN, which was 2.2 eV too low. Three more were stopped unfinished.", "properties": {"electron barrier": {"bar": "missed, with an error in a change of substrate of 0.63 eV, against a bar of 0.40 and 1.31 for predicting no change", "least_change_taken_as_resolved": "0.65 eV"}, "hole barrier": {"bar": "missed, with an error in a change of substrate of 0.80 eV, against a bar of 0.40 and 1.71 for predicting no change", "least_change_taken_as_resolved": "0.8 eV"}}, "failed": {"a barrier's change between two metals on one substrate": "an error of 0.44 eV, against a bar of 0.40 and 0.38 for predicting no change", "work of separation": "an error in a change of 1.04 J/m², against a bar of 0.45 and 0.54 for predicting no change"}}, "known_limit": "Against measurements of liquid metals on crystals with a gap, this method's works of separation did worse than predicting no change. They are those of ideal, clean faces, and can be many times the measured ones, above all on diamond, SiC and nitrides. Our DFT code often warns that a k-mesh, which is shifted off Γ, lacks the crystal's symmetry. For 107 bulk crystals with that warning, the HSE06 gaps were within 0.1 eV of VASP's. Its effect on the slabs is untested.", "warnings": ["Nothing tests how far the two crystals would react in time, or whether this interface could be grown. Other faces, endings or oxygen contents can give very different values."], "caution": "Some of these results are doubtful; see the notes after them.", "substrate": {"formula": "HgCdO2", "space_group": "C2/m", "lattice_lengths_A": [6.019, 3.463, 6.466], "face": "(11-1)", "cells_in_the_ending": 1, "outer_planes_before_relaxing": "O, HgCd at 0.6 Å, O at 1.1 Å, O at 2.8 Å", "on_the_relaxed_bare_face": "each element's outermost atom lies at a depth of 0.0 Å for O, 0.4 Å for Hg and 0.5 Å for Cd", "hse06_gap_eV": 1.85, "r2scan_rvv10_gap_without_spin_orbit_coupling_eV": 0.79, "spin_orbit_coupling_included": true, "bare_ionisation_energy_eV": 6.23, "bare_electron_affinity_eV": 4.38}, "film": {"formula": "MoSi2", "space_group": "I4/mmm", "lattice_lengths_A": [3.198, 3.198, 7.817], "face": "(101)", "cells_in_the_ending": 1, "outer_planes_before_relaxing": "Si, Mo at 1.0 Å, Si at 2.0 Å, Si at 3.0 Å", "on_the_relaxed_bare_face": "each element's outermost atom lies at a depth of 0.0 Å for Si and 0.9 Å for Mo", "note": "The lattice lengths are the unstrained crystal's, and the bare levels the strained film's.", "bare_work_function_eV": 5.12}, "fit": "5 cells of MoSi₂(101) on 3 of HgCdO₂(11-1), with [13-1] along [112], in 69.1 Å² and 156 atoms; the film is strained by +4.2% and −1.8% in the plane and −0.6% along its normal", "values": {"electron_barrier_eV": -0.09, "hole_barrier_eV": 1.94, "work_of_separation_J_per_m2": 2.81, "shortest_distance_across_A": 1.63, "interface_dipole_eV": 0.82}, "standard_errors": {"electron_barrier_eV": 0.2, "hole_barrier_eV": 0.2, "interface_dipole_eV": 0.2}, "definitions": {"electron_barrier_eV": "The substrate's conduction edge less the Fermi level.", "hole_barrier_eV": "The Fermi level less the substrate's valence edge.", "work_of_separation_J_per_m2": "The energy to part the interface into two relaxed slabs, with the film still strained.", "shortest_distance_across_A": "The shortest distance between an atom of the substrate and one of the film.", "interface_dipole_eV": "How far joining raises the film's levels against the substrate's, from where a common vacuum level puts them.", "standard_errors": "Rough allowances for tied endings, a field in a slab, charge in r²SCAN's bands or a semimetal's gap on the k-mesh. They aren't statistical, and leave out the method's own error."}, "search": ["the learned potential PET-MAD, with D3's dispersion, relaxed 32 placings, and has a work of separation of 2.78 J/m² for this one", "HgCdO₂ ends, before relaxing and in one cell of its face, in O, HgCd at 0.6 Å, O at 1.1 Å, O at 2.8 Å", "MoSi₂ ends, before relaxing and in one cell of its face, in Si, Mo at 1.0 Å, Si at 2.0 Å, Si at 3.0 Å"], "other_endings": [], "bonding": "shortest distance across 1.63 Å (Si–O, the film's atom first); contacts within 1.17 times their covalent radii and 0.7 Å of both atoms' shortest: Si–O 5.8 per nm² at 1.63–1.68 Å, Mo–O 2.9 per nm² at 2.25–2.30 Å, Si–Hg 1.4 per nm² at 2.71 Å, Mo–Hg 2.9 per nm² at 2.72–2.74 Å", "structure": {"cell_A": [[-0.345, 6.635, 0.0], [-10.416, 0.0, 0.0], [0.0, 0.0, 48.0]], "symbols": "O Hg Cd O O Hg Cd O O Hg Cd O O Hg Cd O O Hg Cd O O Hg Cd O O Hg Cd O O Hg Cd O O Hg Cd O O Hg Cd O O Hg Cd O O Hg Cd O O Hg Cd O O Hg Cd O O Hg Cd O O Hg Cd O O Hg Cd O O Hg Cd O O Hg Cd O O Hg Cd O O Hg Cd O O Hg Cd O O Hg Cd O O Hg Cd O Si Mo Si Si Mo Si Si Mo Si Si Mo Si Si Mo Si Si Mo Si Si Mo Si Si Mo Si Si Mo Si Si Mo Si Si Mo Si Si Mo Si Si Mo Si Si Mo Si Si Mo Si Si Mo Si Si Mo Si Si Mo Si Si Mo Si Si Mo Si", "substrate_atoms": 96, "positions_from_the_learned_potential_A": [[-5.1, 5.25, 7.35], [-4.9, 0.54, 7.72], [-6.82, 3.95, 7.85], [-5.07, 2.47, 8.16], [-6.82, 4.14, 10.12], [-6.99, 6.04, 10.59], [-5.08, 2.71, 10.52], [-6.82, 1.31, 11.06], [-5.08, 3.07, 12.8], [-5.25, 4.97, 13.36], [-6.82, 1.65, 13.36], [-5.08, 0.24, 13.92], [-6.81, 2.07, 15.63], [-6.98, 3.97, 16.19], [-5.07, 0.66, 16.19], [-7.15, 5.88, 16.75], [-5.06, 1.08, 18.46], [-5.23, 2.98, 19.02], [-7.14, 6.3, 19.02], [-5.4, 4.88, 19.59], [-6.79, 0.08, 21.29], [-6.96, 1.99, 21.86], [-5.4, 5.3, 21.86], [-7.13, 3.89, 22.42], [-5.44, 5.77, 24.17], [-5.25, 1.0, 24.84], [-7.08, 4.25, 24.61], [-5.43, 2.91, 25.46], [-7.24, 3.85, 28.42], [-6.94, 0.04, 27.2], [-5.22, 3.44, 27.62], [-3.37, 2.6, 28.56], [-1.63, 5.25, 7.35], [-1.43, 0.54, 7.72], [-3.35, 3.95, 7.85], [-1.59, 2.47, 8.16], [-3.34, 4.14, 10.12], [-3.52, 6.04, 10.59], [-1.61, 2.71, 10.52], [-3.35, 1.31, 11.06], [-1.61, 3.07, 12.8], [-1.78, 4.97, 13.36], [-3.34, 1.65, 13.36], [-1.61, 0.24, 13.92], [-3.34, 2.07, 15.63], [-3.51, 3.97, 16.19], [-1.6, 0.66, 16.19], [-3.68, 5.88, 16.75], [-1.59, 1.08, 18.46], [-1.76, 2.98, 19.02], [-3.67, 6.3, 19.02], [-1.93, 4.88, 19.59], [-3.32, 0.08, 21.29], [-3.49, 1.99, 21.86], [-1.93, 5.3, 21.86], [-3.66, 3.89, 22.42], [-1.9, 5.7, 24.16], [-1.76, 0.93, 24.72], [-3.69, 4.36, 24.66], [-1.95, 2.84, 25.22], [-3.73, 4.94, 26.87], [-3.19, 6.06, 28.59], [-1.91, 3.6, 27.3], [-10.15, 2.22, 29.15], [-8.57, 5.25, 7.35], [-8.38, 0.54, 7.72], [-10.3, 3.95, 7.85], [-8.54, 2.47, 8.16], [-10.29, 4.14, 10.12], [-10.46, 6.04, 10.59], [-8.55, 2.71, 10.52], [-10.29, 1.31, 11.06], [-8.55, 3.07, 12.8], [-8.72, 4.97, 13.36], [-10.29, 1.65, 13.36], [-8.55, 0.24, 13.92], [-10.28, 2.07, 15.63], [-10.45, 3.97, 16.19], [-8.54, 0.66, 16.19], [-10.62, 5.88, 16.75], [-8.54, 1.08, 18.46], [-8.71, 2.98, 19.02], [-10.61, 6.3, 19.02], [-8.88, 4.88, 19.59], [-10.26, 0.08, 21.29], [-10.43, 1.99, 21.86], [-8.87, 5.3, 21.86], [-10.6, 3.89, 22.42], [-8.81, 5.61, 24.14], [-8.61, 0.87, 24.68], [-10.59, 4.26, 24.63], [-8.75, 2.78, 25.25], [-10.46, 4.54, 26.86], [-9.72, 5.78, 28.45], [-9.0, 2.95, 27.38], [-5.91, 1.02, 29.3], [-10.29, 2.36, 40.65], [-8.41, 0.8, 39.81], [-0.33, 0.58, 38.89], [-9.23, 5.7, 37.94], [-9.3, 1.51, 36.92], [-1.25, 1.31, 35.95], [-10.15, 6.45, 34.99], [-10.23, 2.27, 34.02], [-8.35, 0.74, 33.02], [-0.3, 0.57, 32.06], [-6.89, 1.68, 31.16], [-9.19, 1.44, 30.25], [-4.11, 3.69, 40.65], [-2.23, 2.13, 39.81], [-4.57, 1.9, 38.89], [-2.71, 0.39, 37.94], [-3.12, 2.84, 36.92], [-5.49, 2.64, 35.95], [-3.63, 1.14, 34.99], [-4.05, 3.59, 34.02], [-2.16, 2.06, 33.01], [-4.54, 1.9, 32.07], [-0.73, 3.01, 31.11], [-3.09, 2.66, 30.17], [-8.35, 5.02, 40.65], [-6.47, 3.46, 39.81], [-8.8, 3.23, 38.89], [-6.94, 1.72, 37.94], [-7.36, 4.16, 36.92], [-9.72, 3.96, 35.95], [-7.86, 2.47, 34.99], [-8.28, 4.92, 34.01], [-6.42, 3.4, 33.0], [-8.76, 3.23, 32.03], [-4.97, 4.34, 31.18], [-7.27, 4.09, 30.06], [-2.17, 6.34, 40.65], [-0.29, 4.78, 39.81], [-2.62, 4.56, 38.89], [-0.76, 3.05, 37.94], [-1.18, 5.49, 36.92], [-3.54, 5.29, 35.95], [-1.68, 3.79, 34.99], [-2.1, 6.24, 34.03], [-10.64, 4.71, 33.0], [-2.63, 4.48, 32.09], [-9.2, 5.68, 31.13], [-1.17, 5.37, 30.35], [-6.06, 1.04, 40.65], [-4.52, 6.11, 39.81], [-6.86, 5.88, 38.89], [-5.0, 4.37, 37.94], [-5.07, 0.18, 36.92], [-7.78, 6.62, 35.95], [-5.92, 5.12, 34.99], [-6.0, 0.95, 34.03], [-4.47, 6.02, 33.04], [-6.84, 5.87, 32.06], [-2.67, 0.3, 31.18], [-4.99, 0.07, 30.27]], "relaxed_positions_A": [[-5.1, 5.25, 7.35], [-4.9, 0.54, 7.72], [-6.82, 3.95, 7.85], [-5.07, 2.47, 8.16], [-6.82, 4.14, 10.12], [-6.99, 6.04, 10.59], [-5.08, 2.71, 10.52], [-6.82, 1.31, 11.06], [-5.08, 3.07, 12.8], [-5.25, 4.97, 13.36], [-6.82, 1.65, 13.36], [-5.08, 0.24, 13.92], [-6.81, 2.07, 15.63], [-6.98, 3.97, 16.19], [-5.07, 0.66, 16.19], [-7.15, 5.88, 16.75], [-5.06, 1.08, 18.46], [-5.23, 2.98, 19.02], [-7.14, 6.3, 19.02], [-5.4, 4.88, 19.59], [-6.79, 0.08, 21.29], [-6.96, 1.99, 21.86], [-5.4, 5.3, 21.86], [-7.13, 3.89, 22.42], [-5.47, 5.79, 24.15], [-5.26, 1.04, 24.82], [-7.13, 4.3, 24.6], [-5.44, 2.98, 25.38], [-7.27, 3.99, 28.33], [-7.01, 0.39, 27.23], [-5.31, 3.77, 27.44], [-3.83, 3.43, 29.07], [-1.63, 5.25, 7.35], [-1.43, 0.54, 7.72], [-3.35, 3.95, 7.85], [-1.59, 2.47, 8.16], [-3.34, 4.14, 10.12], [-3.52, 6.04, 10.59], [-1.61, 2.71, 10.52], [-3.35, 1.31, 11.06], [-1.61, 3.07, 12.8], [-1.78, 4.97, 13.36], [-3.34, 1.65, 13.36], [-1.61, 0.24, 13.92], [-3.34, 2.07, 15.63], [-3.51, 3.97, 16.19], [-1.6, 0.66, 16.19], [-3.68, 5.88, 16.75], [-1.59, 1.08, 18.46], [-1.76, 2.98, 19.02], [-3.67, 6.3, 19.02], [-1.93, 4.88, 19.59], [-3.32, 0.08, 21.29], [-3.49, 1.99, 21.86], [-1.93, 5.3, 21.86], [-3.66, 3.89, 22.42], [-1.9, 5.74, 24.13], [-1.81, 0.93, 24.84], [-3.68, 4.39, 24.64], [-2.04, 2.83, 25.43], [-3.71, 5.14, 26.78], [-3.08, 6.44, 28.41], [-2.05, 3.76, 27.45], [-10.04, 2.2, 29.13], [-8.57, 5.25, 7.35], [-8.38, 0.54, 7.72], [-10.3, 3.95, 7.85], [-8.54, 2.47, 8.16], [-10.29, 4.14, 10.12], [-10.46, 6.04, 10.59], [-8.55, 2.71, 10.52], [-10.29, 1.31, 11.06], [-8.55, 3.07, 12.8], [-8.72, 4.97, 13.36], [-10.29, 1.65, 13.36], [-8.55, 0.24, 13.92], [-10.28, 2.07, 15.63], [-10.45, 3.97, 16.19], [-8.54, 0.66, 16.19], [-10.62, 5.88, 16.75], [-8.54, 1.08, 18.46], [-8.71, 2.98, 19.02], [-10.61, 6.3, 19.02], [-8.88, 4.88, 19.59], [-10.26, 0.08, 21.29], [-10.43, 1.99, 21.86], [-8.87, 5.3, 21.86], [-10.6, 3.89, 22.42], [-8.87, 5.63, 24.13], [-8.68, 0.9, 24.65], [-10.65, 4.27, 24.66], [-8.81, 2.83, 25.21], [-10.56, 4.58, 26.88], [-9.66, 5.85, 28.4], [-9.04, 3.02, 27.36], [-5.8, 0.98, 29.19], [-10.21, 2.39, 40.61], [-8.33, 0.83, 39.77], [-0.25, 0.6, 38.85], [-9.15, 5.73, 37.9], [-9.22, 1.54, 36.88], [-1.17, 1.34, 35.91], [-10.06, 6.47, 34.94], [-10.14, 2.3, 33.97], [-8.25, 0.75, 32.97], [-0.2, 0.61, 32.01], [-6.78, 1.67, 31.1], [-9.06, 1.44, 30.21], [-4.03, 3.72, 40.61], [-2.15, 2.15, 39.77], [-4.48, 1.93, 38.85], [-2.62, 0.42, 37.9], [-3.04, 2.86, 36.88], [-5.4, 2.66, 35.91], [-3.54, 1.16, 34.95], [-3.96, 3.61, 33.98], [-2.07, 2.07, 32.97], [-4.45, 1.88, 32.03], [-0.61, 3.01, 31.04], [-2.94, 2.7, 30.24], [-8.26, 5.04, 40.61], [-6.38, 3.48, 39.77], [-8.72, 3.26, 38.85], [-6.86, 1.75, 37.9], [-7.27, 4.19, 36.88], [-9.64, 3.99, 35.91], [-7.78, 2.5, 34.94], [-8.19, 4.94, 33.97], [-6.32, 3.41, 32.93], [-8.66, 3.23, 31.97], [-4.84, 4.33, 31.07], [-7.17, 4.05, 30.01], [-2.08, 6.37, 40.61], [-0.2, 4.81, 39.77], [-2.54, 4.58, 38.85], [-0.68, 3.07, 37.9], [-1.09, 5.52, 36.88], [-3.46, 5.32, 35.91], [-1.6, 3.82, 34.95], [-2.01, 6.27, 33.97], [-10.55, 4.73, 32.96], [-2.55, 4.48, 32.06], [-9.1, 5.69, 31.08], [-1.04, 5.39, 30.37], [-5.97, 1.06, 40.61], [-4.44, 6.14, 39.77], [-6.77, 5.91, 38.85], [-4.91, 4.4, 37.9], [-4.98, 0.21, 36.88], [-7.69, 6.65, 35.91], [-5.83, 5.14, 34.94], [-5.9, 0.96, 33.98], [-4.37, 6.06, 32.96], [-6.75, 5.85, 31.99], [-2.56, 0.35, 31.07], [-4.92, 0.06, 30.22]], "largest_force_eV_per_A": 0.069}, "notes_on_the_results": {"warnings": ["The Fermi level has reached r²SCAN's own conduction band, whose carriers hold it back, so the barriers are less sure. The edges are read just behind the relaxed atoms.", "A negative barrier's size isn't reliable, since the edges were corrected after the charge had settled, and the k-mesh misses the band's extremum. It means that there is little or no barrier, and that the other is about the gap.", "The joined cell has rearranged, moving an atom of O in HgCdO₂ by 1.9 Å, and another search could end elsewhere.", "The crystals have begun to react or mix, and the values include that. These atoms have lost at least half of their shortest bonds to their own crystal, and are bonded to the other: 3 O of HgCdO₂ (from Hg to Si), 1 Hg of HgCdO₂ (from O to Mo) and 1 Hg of HgCdO₂ (from O to Si)."]}, "run_times": ["structure search with the learned potential PET-MAD and D3 (156 atoms): 316 s on 16 vCPUs (Intel Xeon).", "r²SCAN+rVV10 potentials and edges of a bulk crystal in our DFT code (4 atoms): 4 s on 16 vCPUs (AMD EPYC).", "HSE06 band edges of a bulk crystal in our DFT code (4 atoms): 6 s on 16 vCPUs (AMD EPYC).", "r²SCAN+rVV10 relaxation of a slab in our DFT code, 3 runs (60 to 156 atoms): 56 to 1,379 s each on 16 vCPUs (Intel Xeon).", "r²SCAN+rVV10 single point of a slab in our DFT code (156 atoms): 249 s on 60 vCPUs (AMD EPYC).", "r²SCAN+rVV10 single point of a slab in our DFT code, 2 runs (60 to 96 atoms): 71 to 156 s each on 16 vCPUs (AMD EPYC, Intel Xeon)."]}